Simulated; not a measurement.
{"material": "Pnma Bi₂S₃(100) on P-4m2 Ga₂AsP(100) [zincblende (110)]", "family": "junctions of semiconductors and insulators", "design": {"substrate": "Ga2AsP", "film": "Bi2S3", "fit": 1}, "method": "One abrupt interface between two stoichiometric slabs in vacuum, at 0 K, with the film strained to the substrate. Indices are on the axes of each space group's standard setting. Each crystal was relaxed beforehand in r²SCAN+rVV10 in VASP. The learned potential PET-MAD ranked its faces and endings, and with D3 chose the arrangement, and but for magnetic metals and some other magnets set the film's thinning and inner displacements and each slab's far face, which DFT holds as they are. r²SCAN+rVV10 in our DFT code (PAW, 480 eV, dipole correction) relaxed up to 6 Å on each side of the interface, and the same atoms of each slab alone, for up to three pairs of endings. The values are those of the pair with the highest work of separation less the cost of its two cuts, which is the potential's less what the bare slabs gain in DFT. Band edges are those of the unstrained bulk crystals in HSE06, plus any spin–orbit shift, lined up by the atoms' potentials in each slab's middle, and followed to the interface along any field there. The spin–orbit shifts of Bi₂S₃ are HSE06's own, on that build. They're how far the whole zone's edges move, against the mean potential, when the coupling is turned on. The spin–orbit shifts of Ga₂AsP are from r²SCAN in VASP.", "check_against_measurements": {"summary": "The valence offsets were compared with published measurements on 103 pairs, whatever face was measured, and the conduction offsets on 40, many of them derived from measured gaps. They were 0.91 and 0.93 eV off (root mean square). Half of the valence offsets were within 0.38 eV, but 19 missed by over 1 eV, and the worst by 3.9 eV. Sorted afterwards, those with a face that is said to be made neutral by a partly filled plane, or with a warning of a field, did no better than predicting no change, and those with a gap of over 6 eV were about 1.2 eV off. The work and the dipole are unchecked. About a fifth of the library was added after this comparison: most of its magnets, ordered alloys and semimetals, every crystal of over 24 atoms, and those with Pr, Nd or a noble gas.", "properties": {"valence offset": {"bar": "missed, with a mean error in a change of 0.92 eV, against a bar of 0.35 and 1.76 for predicting no change", "least_change_taken_as_resolved": "0.95 eV"}, "conduction offset": {"bar": "missed, with a mean error in a change of 0.70 eV, against a bar of 0.35 and 1.42 for predicting no change", "least_change_taken_as_resolved": "0.95 eV"}}}, "warnings": ["Under this face, Ga₂AsP's ordered cell has planes with unlike shares of As and P, where a random alloy's are alike. So its bare levels and the values belong to this ordering and ending, and needn't be the alloy's.", "Ga₂AsP is a small ordered cell, which stands for a crystal whose mixed atoms are usually disordered. Its gap and band edges may differ from a random one's by a few tenths of an eV.", "Nothing tests how far the two crystals would react in time, or whether this interface could be grown. Other faces, endings or oxygen contents can give very different values."], "caution": "Some of these results are doubtful; see the notes after them.", "substrate": {"formula": "Ga2AsP", "space_group": "P-4m2", "lattice_lengths_A": [3.912, 3.912, 5.561], "face": "(100)", "cells_in_the_ending": 1, "outer_planes_before_relaxing": "GaP, GaAs at 2.0 Å", "on_the_relaxed_bare_face": "each element's outermost atom lies at a depth of 0.0 Å for P, 0.5 Å for Ga and 2.1 Å for As", "hse06_gap_eV": 1.76, "r2scan_rvv10_gap_without_spin_orbit_coupling_eV": 1.45, "spin_orbit_coupling_included": true, "bare_ionisation_energy_eV": 5.4, "bare_electron_affinity_eV": 3.64}, "film": {"formula": "Bi2S3", "space_group": "Pnma", "lattice_lengths_A": [11.379, 3.986, 11.102], "face": "(100)", "cells_in_the_ending": 1, "outer_planes_before_relaxing": "S, Bi at 0.6 Å, S at 1.0 Å, S at 1.9 Å", "on_the_relaxed_bare_face": "each element's outermost atom lies at a depth of 0.0 Å for S and 0.8 Å for Bi", "note": "The lattice lengths are the unstrained crystal's, and the bare levels the strained film's.", "hse06_gap_eV": 1.47, "r2scan_rvv10_gap_without_spin_orbit_coupling_eV": 1.64, "spin_orbit_coupling_included": true, "bare_ionisation_energy_eV": 6.13, "bare_electron_affinity_eV": 4.66}, "fit": "1 cell of Bi₂S₃(100) on 2 of Ga₂AsP(100), with [010] along [010], in 43.5 Å² and 88 atoms; the film is strained by +0.2% and −1.9% in the plane and +1.1% along its normal", "values": {"valence_offset_eV": -1.34, "conduction_offset_eV": -1.63, "work_of_separation_J_per_m2": 0.49, "shortest_distance_across_A": 2.45, "interface_dipole_eV": -0.61, "alignment": "staggered (type II), with the lower conduction edge in Bi₂S₃ and the higher valence edge in Ga₂AsP"}, "standard_errors": {}, "definitions": {"valence_offset_eV": "The film's valence edge less the substrate's.", "conduction_offset_eV": "The film's conduction edge less the substrate's.", "work_of_separation_J_per_m2": "The energy to part the interface into two relaxed slabs, with the film still strained.", "shortest_distance_across_A": "The shortest distance between an atom of the substrate and one of the film.", "interface_dipole_eV": "How far joining raises the film's levels against the substrate's, from where a common vacuum level puts them."}, "search": ["the learned potential PET-MAD, with D3's dispersion, relaxed 32 placings of 2 pairs of endings, and has a work of separation of 0.49 J/m² for this one", "Ga₂AsP ends, before relaxing and in one cell of its face, in GaP, GaAs at 2.0 Å", "Bi₂S₃ ends, before relaxing and in one cell of its face, in S, Bi at 0.6 Å, S at 1.0 Å, S at 1.9 Å", "Ga₂AsP's indices are on its ordered cell's axes, and its (100) is the (110) face of its parent zincblende"], "other_endings": ["in the same DFT with Ga₂AsP ending in GaAs, GaP at 2.0 Å, which ranks 0.07 J/m² behind: valence offset −1.24 eV, conduction offset −1.53 eV, dipole −0.49 eV and work of separation 0.42 J/m², with a bare ionisation energy of 5.39 eV for Ga₂AsP and S–Ga nearest across (its joined cell's furthest atom, of Ga, moved 0.55 Å)"], "bonding": "shortest distance across 2.45 Å (S–Ga, the film's atom first); contacts within 1.17 times their covalent radii and 0.7 Å of both atoms' shortest: S–Ga 2.3 per nm² at 2.45 Å", "structure": {"cell_A": [[3.912, 0.0, 0.0], [0.0, 11.122, 0.0], [0.0, 0.0, 60.48]], "symbols": "Ga As Ga P Ga As Ga P Ga As Ga P Ga As Ga P Ga As Ga P Ga As Ga P Ga As Ga P Ga As Ga P Ga As Ga P Ga As Ga P Ga As Ga P Ga As Ga P S Bi S S Bi Bi S S Bi S S Bi S S Bi Bi S S Bi S S Bi S S Bi Bi S S Bi S S Bi S S Bi Bi S S Bi S", "substrate_atoms": 48, "positions_from_the_learned_potential_A": [[1.96, 4.55, 7.82], [0.0, 0.17, 7.08], [0.01, 1.43, 9.2], [1.96, 2.78, 9.35], [1.96, 4.15, 11.3], [0.0, 0.04, 11.24], [0.0, 1.44, 13.23], [1.96, 2.78, 13.23], [1.96, 4.12, 15.19], [0.0, 0.0, 15.19], [0.0, 1.44, 17.14], [1.96, 2.78, 17.14], [1.96, 4.12, 19.1], [0.0, 0.0, 19.1], [0.0, 1.44, 21.05], [1.96, 2.78, 21.05], [1.96, 4.12, 23.01], [0.0, 0.0, 23.01], [3.91, 1.46, 24.94], [1.95, 2.81, 24.98], [1.95, 4.17, 26.95], [3.91, 11.05, 26.84], [3.9, 1.67, 28.45], [1.95, 2.83, 28.97], [1.96, 10.11, 7.82], [0.0, 5.73, 7.08], [0.01, 7.0, 9.2], [1.96, 8.34, 9.35], [1.96, 9.71, 11.3], [0.0, 5.6, 11.24], [0.0, 7.0, 13.23], [1.96, 8.34, 13.23], [1.96, 9.68, 15.19], [0.0, 5.56, 15.19], [0.0, 7.0, 17.14], [1.96, 8.34, 17.14], [1.96, 9.68, 19.1], [0.0, 5.56, 19.1], [0.0, 7.0, 21.05], [1.96, 8.34, 21.05], [1.96, 9.68, 23.01], [0.0, 5.56, 23.01], [3.91, 6.96, 25.0], [1.95, 8.31, 24.93], [1.95, 9.59, 26.92], [3.9, 5.6, 27.04], [3.9, 7.28, 28.86], [1.94, 8.57, 28.97], [1.94, 0.59, 53.4], [3.89, 10.07, 52.62], [3.89, 3.55, 52.45], [1.93, 8.13, 51.37], [1.93, 2.32, 51.21], [3.89, 6.03, 50.6], [3.89, 11.05, 50.28], [1.93, 4.63, 49.41], [1.94, 9.29, 49.01], [3.89, 7.46, 48.36], [1.93, 1.87, 47.56], [3.88, 3.67, 46.94], [3.88, 10.18, 46.51], [1.93, 5.46, 45.64], [1.93, 0.4, 45.29], [3.89, 7.63, 44.9], [3.88, 2.58, 44.56], [1.93, 8.97, 43.67], [1.93, 4.36, 43.26], [3.89, 6.15, 42.63], [1.93, 0.6, 41.81], [3.89, 9.92, 41.19], [3.89, 3.41, 40.77], [1.93, 8.14, 39.88], [1.93, 2.07, 39.53], [3.89, 5.96, 39.15], [3.89, 11.01, 38.8], [1.93, 4.62, 37.92], [1.93, 9.23, 37.5], [3.89, 7.44, 36.88], [1.94, 1.97, 36.02], [3.9, 3.83, 35.37], [3.89, 10.27, 35.07], [1.94, 5.5, 34.11], [1.94, 0.52, 33.81], [3.89, 7.96, 33.54], [3.89, 2.59, 32.97], [1.94, 9.07, 32.2], [1.94, 4.4, 31.7], [3.9, 6.15, 31.02]], "relaxed_positions_A": [[1.96, 4.55, 7.82], [0.0, 0.17, 7.08], [0.01, 1.43, 9.2], [1.96, 2.78, 9.35], [1.96, 4.15, 11.3], [0.0, 0.04, 11.24], [0.0, 1.44, 13.23], [1.96, 2.78, 13.23], [1.96, 4.12, 15.19], [0.0, 0.0, 15.19], [0.0, 1.44, 17.14], [1.96, 2.78, 17.14], [1.96, 4.12, 19.1], [0.0, 0.0, 19.1], [0.0, 1.44, 21.05], [1.96, 2.78, 21.05], [1.96, 4.12, 23.01], [0.0, 0.0, 23.01], [3.91, 1.47, 24.95], [1.95, 2.81, 24.99], [1.95, 4.17, 26.95], [3.91, 11.07, 26.86], [3.91, 1.67, 28.48], [1.95, 2.84, 28.99], [1.96, 10.11, 7.82], [0.0, 5.73, 7.08], [0.01, 7.0, 9.2], [1.96, 8.34, 9.35], [1.96, 9.71, 11.3], [0.0, 5.6, 11.24], [0.0, 7.0, 13.23], [1.96, 8.34, 13.23], [1.96, 9.68, 15.19], [0.0, 5.56, 15.19], [0.0, 7.0, 17.14], [1.96, 8.34, 17.14], [1.96, 9.68, 19.1], [0.0, 5.56, 19.1], [0.0, 7.0, 21.05], [1.96, 8.34, 21.05], [1.96, 9.68, 23.01], [0.0, 5.56, 23.01], [3.91, 6.97, 25.0], [1.95, 8.32, 24.94], [1.95, 9.61, 26.92], [3.91, 5.6, 27.04], [3.91, 7.3, 28.84], [1.95, 8.58, 28.98], [1.94, 0.58, 53.38], [3.9, 10.06, 52.61], [3.9, 3.54, 52.43], [1.94, 8.12, 51.36], [1.94, 2.31, 51.2], [3.89, 6.02, 50.58], [3.9, 11.05, 50.26], [1.94, 4.62, 49.4], [1.94, 9.28, 49.0], [3.9, 7.46, 48.34], [1.94, 1.86, 47.54], [3.89, 3.66, 46.92], [3.89, 10.18, 46.5], [1.94, 5.45, 45.62], [1.94, 0.39, 45.27], [3.89, 7.63, 44.88], [3.89, 2.57, 44.54], [1.94, 8.96, 43.65], [1.94, 4.35, 43.24], [3.89, 6.15, 42.61], [1.94, 0.59, 41.79], [3.9, 9.91, 41.17], [3.9, 3.4, 40.75], [1.94, 8.13, 39.87], [1.94, 2.07, 39.52], [3.89, 5.95, 39.13], [3.9, 11.0, 38.78], [1.94, 4.61, 37.9], [1.94, 9.23, 37.48], [3.89, 7.43, 36.86], [1.94, 1.96, 36.02], [3.9, 3.83, 35.33], [3.9, 10.23, 35.07], [1.94, 5.49, 34.11], [1.94, 0.5, 33.84], [3.9, 7.91, 33.47], [3.9, 2.57, 32.95], [1.94, 9.08, 32.19], [1.94, 4.39, 31.66], [3.9, 6.16, 31.01]], "largest_force_eV_per_A": 0.037}, "notes_on_the_results": {"warnings": ["The comparison with measurements had no search of the whole zone, and took every spin–orbit shift from r²SCAN, so it doesn't test how the edges of Bi₂S₃ are found here."]}, "run_times": ["structure search with the learned potential PET-MAD and D3 (88 atoms): 192 s on 16 vCPUs (AMD EPYC).", "r²SCAN+rVV10 potentials and edges of a bulk crystal in our DFT code, 2 runs (4 to 20 atoms): 7 to 10 s each on 16 vCPUs (Intel Xeon).", "HSE06 band edges of a bulk crystal in our DFT code (4 atoms): 6 s on 16 vCPUs (AMD EPYC).", "HSE06 band edges of a bulk crystal in our DFT code (20 atoms): 10 s on 60 vCPUs (AMD EPYC).", "r²SCAN+rVV10 relaxation of a slab in our DFT code, 5 runs (40 to 88 atoms): 34 to 182 s each on 16 vCPUs (AMD EPYC, Intel Xeon).", "r²SCAN+rVV10 single point of a slab in our DFT code, 5 runs (40 to 88 atoms): 18 to 128 s each on 16 vCPUs (AMD EPYC).", "HSE06 band edges of Ga₂AsP, at listed points and over the zone, in our DFT code (4 atoms): 11 s on 16 vCPUs (Intel Xeon).", "HSE06 band edges of Bi₂S₃, at listed points and over the zone, in our DFT code (20 atoms): 26 s on 16 vCPUs (AMD EPYC).", "HSE06 band edges of Bi₂S₃ over the zone, without and with spin–orbit coupling, each started from r²SCAN, in our DFT code (20 atoms): 191 s on 16 vCPUs (Intel Xeon)."]}